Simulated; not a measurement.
{"series": "Diffusion of the Ru vacancy along grain boundaries of RuAl (CsCl type)", "what_changes": "the boundary", "about": "These values are gathered from the members' own records, and the series may have further members that aren't given here. A pair of members is compared in the methods that have both. The methods disagree on it if two put it in opposite orders, each by more than any stated margin, and it's otherwise too close to tell if one is within that margin. Signs are counted likewise. A percentage is null where the mean size is within the margin. Agreement between methods doesn't show that they're right.", "quantities": [{"quantity": "migration barrier in the easiest direction, in eV", "methods_and_checks": ["r²SCAN forms and saddles in the DFT code, from a learned potential's search, with the other methods as single points on those structures, scaled to their own lattices. They're at 0 K, with one defect in a small periodic cell. Each migration barrier counts from the lowest state in its own cell, so a boundary that binds the mover can have a higher one than the crystal and still carry more. A migration barrier leaves out the cost of forming the defect. Antisites weren't sought beside a guest, while one of the host's own defects stands for any small group that was found with that atom less or more. Too few measurements could be compared to pass or fail our migration barriers in conducting compounds. The mean error of r²SCAN was 1.56 eV for 3 loosely measured activation energies of guests in films of TiN (205% of their size, with all of ours too high). Such measurements disagree widely, and a film may have open gaps between its grains."], "members": [{"member": "Σ3 (112)[1-10] symmetric tilt boundary", "r²SCAN": 1.85, "PBEsol": 1.92, "RPBE": 1.72}, {"member": "Σ5 (210)[001] symmetric tilt boundary", "r²SCAN": 1.43, "PBEsol": 1.49, "RPBE": 1.31}, {"member": "Σ5 (310)[001] symmetric tilt boundary", "r²SCAN": 1.03, "PBEsol": 0.92, "RPBE": 0.85}, {"member": "Σ7 (321)[-111] symmetric tilt boundary", "r²SCAN": 2.17, "PBEsol": 2.29, "RPBE": 1.99}, {"member": "Σ3 (111)[1-10] symmetric tilt boundary", "r²SCAN": 1.96, "PBEsol": 2.17, "RPBE": 1.89}, {"member": "Σ9 (221)[1-10] symmetric tilt boundary", "r²SCAN": 1.61, "PBEsol": 1.81, "RPBE": 1.58}], "agreement": {"margin": 0.05, "all methods": {"on_each_member's_sign": {"agree": 6, "disagree": 0}, "on_each_pair's_order": {"agree": 15, "disagree": 0}}, "PBEsol against r²SCAN": {"on_each_member's_sign": {"agree": 6, "disagree": 0}, "on_each_pair's_order": {"agree": 15, "disagree": 0}, "mean_difference": 0.0917, "mean_absolute_difference_as_percent_of_the_mean_size": 7.7, "mean_absolute_difference_in_changes_between_members_as_percent_of_their_mean_size": 27.5}, "RPBE against r²SCAN": {"on_each_member's_sign": {"agree": 6, "disagree": 0}, "on_each_pair's_order": {"agree": 15, "disagree": 0}, "mean_difference": -0.118, "mean_absolute_difference_as_percent_of_the_mean_size": 7.1, "mean_absolute_difference_in_changes_between_members_as_percent_of_their_mean_size": 14.5}}}, {"quantity": "segregation energy of the lowest state, in eV (negative where it's bound)", "methods_and_checks": ["r²SCAN forms and saddles in the DFT code, from a learned potential's search, with the other methods as single points on those structures, scaled to their own lattices. They're at 0 K, with one defect in a small periodic cell. Each migration barrier counts from the lowest state in its own cell, so a boundary that binds the mover can have a higher one than the crystal and still carry more. A migration barrier leaves out the cost of forming the defect. Antisites weren't sought beside a guest, while one of the host's own defects stands for any small group that was found with that atom less or more. Too few measurements could be compared to pass or fail our migration barriers in conducting compounds. The mean error of r²SCAN was 1.56 eV for 3 loosely measured activation energies of guests in films of TiN (205% of their size, with all of ours too high). Such measurements disagree widely, and a film may have open gaps between its grains. "], "members": [{"member": "Σ3 (112)[1-10] symmetric tilt boundary", "r²SCAN": -0.17, "PBEsol": -0.19, "RPBE": -0.17}, {"member": "Σ5 (210)[001] symmetric tilt boundary", "r²SCAN": -0.48, "PBEsol": -0.56, "RPBE": -0.46}, {"member": "Σ5 (310)[001] symmetric tilt boundary", "r²SCAN": -0.9, "PBEsol": -0.88, "RPBE": -0.85}, {"member": "Σ7 (321)[-111] symmetric tilt boundary", "r²SCAN": -1.0, "PBEsol": -1.05, "RPBE": -0.9}, {"member": "Σ3 (111)[1-10] symmetric tilt boundary"}, {"member": "Σ9 (221)[1-10] symmetric tilt boundary", "r²SCAN": -0.76, "PBEsol": -0.87, "RPBE": -0.75}]}, {"quantity": "migration barrier in the easiest direction less the perfect crystal's, in eV", "methods_and_checks": ["r²SCAN forms and saddles in the DFT code, from a learned potential's search, with the other methods as single points on those structures, scaled to their own lattices. They're at 0 K, with one defect in a small periodic cell. Each migration barrier counts from the lowest state in its own cell, so a boundary that binds the mover can have a higher one than the crystal and still carry more. A migration barrier leaves out the cost of forming the defect. Antisites weren't sought beside a guest, while one of the host's own defects stands for any small group that was found with that atom less or more. Too few measurements could be compared to pass or fail our migration barriers in conducting compounds. The mean error of r²SCAN was 1.56 eV for 3 loosely measured activation energies of guests in films of TiN (205% of their size, with all of ours too high). Such measurements disagree widely, and a film may have open gaps between its grains."], "members": [{"member": "Σ3 (112)[1-10] symmetric tilt boundary", "r²SCAN": -0.25, "PBEsol": -0.27, "RPBE": -0.24}, {"member": "Σ5 (210)[001] symmetric tilt boundary", "r²SCAN": -0.67, "PBEsol": -0.7, "RPBE": -0.65}, {"member": "Σ5 (310)[001] symmetric tilt boundary", "r²SCAN": -1.08, "PBEsol": -1.28, "RPBE": -1.12}, {"member": "Σ7 (321)[-111] symmetric tilt boundary", "r²SCAN": 0.06, "PBEsol": 0.1, "RPBE": 0.03}, {"member": "Σ3 (111)[1-10] symmetric tilt boundary", "r²SCAN": -0.15, "PBEsol": -0.02, "RPBE": -0.07}, {"member": "Σ9 (221)[1-10] symmetric tilt boundary", "r²SCAN": -0.49, "PBEsol": -0.38, "RPBE": -0.38}], "agreement": {"margin": 0.05, "all methods": {"on_each_member's_sign": {"agree": 4, "disagree": 0, "too_close_to_tell": 2}, "on_each_pair's_order": {"agree": 15, "disagree": 0}}, "PBEsol against r²SCAN": {"on_each_member's_sign": {"agree": 5, "disagree": 0, "too_close_to_tell": 1}, "on_each_pair's_order": {"agree": 15, "disagree": 0}, "mean_difference": 0.005, "mean_absolute_difference_as_percent_of_the_mean_size": 19.6, "mean_absolute_difference_in_changes_between_members_as_percent_of_their_mean_size": 28.4}, "RPBE against r²SCAN": {"on_each_member's_sign": {"agree": 5, "disagree": 0, "too_close_to_tell": 1}, "on_each_pair's_order": {"agree": 15, "disagree": 0}, "mean_difference": 0.025, "mean_absolute_difference_as_percent_of_the_mean_size": 10.7, "mean_absolute_difference_in_changes_between_members_as_percent_of_their_mean_size": 14.5}}}, {"quantity": "activation energy of that mover's dilute flux in the easiest direction less the perfect crystal's, in eV (with the segregation energy counted)", "methods_and_checks": ["r²SCAN forms and saddles in the DFT code, from a learned potential's search, with the other methods as single points on those structures, scaled to their own lattices. They're at 0 K, with one defect in a small periodic cell. Each migration barrier counts from the lowest state in its own cell, so a boundary that binds the mover can have a higher one than the crystal and still carry more. A migration barrier leaves out the cost of forming the defect. Antisites weren't sought beside a guest, while one of the host's own defects stands for any small group that was found with that atom less or more. Too few measurements could be compared to pass or fail our migration barriers in conducting compounds. The mean error of r²SCAN was 1.56 eV for 3 loosely measured activation energies of guests in films of TiN (205% of their size, with all of ours too high). Such measurements disagree widely, and a film may have open gaps between its grains. "], "members": [{"member": "Σ3 (112)[1-10] symmetric tilt boundary", "r²SCAN": -0.42, "PBEsol": -0.46, "RPBE": -0.41}, {"member": "Σ5 (210)[001] symmetric tilt boundary", "r²SCAN": -1.15, "PBEsol": -1.27, "RPBE": -1.11}, {"member": "Σ5 (310)[001] symmetric tilt boundary", "r²SCAN": -1.98, "PBEsol": -2.16, "RPBE": -1.96}, {"member": "Σ7 (321)[-111] symmetric tilt boundary", "r²SCAN": -0.94, "PBEsol": -0.95, "RPBE": -0.87}, {"member": "Σ3 (111)[1-10] symmetric tilt boundary", "r²SCAN": -0.81, "PBEsol": -0.8, "RPBE": -0.71}, {"member": "Σ9 (221)[1-10] symmetric tilt boundary", "r²SCAN": -1.25, "PBEsol": -1.25, "RPBE": -1.14}], "agreement": {"margin": 0.05, "all methods": {"on_each_member's_sign": {"agree": 6, "disagree": 0}, "on_each_pair's_order": {"agree": 14, "disagree": 0, "too_close_to_tell": 1}}, "PBEsol against r²SCAN": {"on_each_member's_sign": {"agree": 6, "disagree": 0}, "on_each_pair's_order": {"agree": 14, "disagree": 0, "too_close_to_tell": 1}, "mean_difference": -0.0567, "mean_absolute_difference_as_percent_of_the_mean_size": 5.5, "mean_absolute_difference_in_changes_between_members_as_percent_of_their_mean_size": 14.4}, "RPBE against r²SCAN": {"on_each_member's_sign": {"agree": 6, "disagree": 0}, "on_each_pair's_order": {"agree": 14, "disagree": 0, "too_close_to_tell": 1}, "mean_difference": 0.0583, "mean_absolute_difference_as_percent_of_the_mean_size": 5.3, "mean_absolute_difference_in_changes_between_members_as_percent_of_their_mean_size": 8.3}}}]}